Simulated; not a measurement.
{"series": "Ni in place of Au at the dislocations of Au", "what_changes": "the dislocation", "about": "These values are gathered from the members' own records, and the series may have further members that aren't given here. A pair of members is compared in the methods that have both. The methods disagree on it if two put it in opposite orders, each by more than any stated margin, and it's otherwise too close to tell if one is within that margin. Signs are counted likewise. A percentage is null where the mean size is within the margin. Agreement between methods doesn't show that they're right.", "quantities": [{"quantity": "the binding energy at the best place found, in eV (positive for attraction)", "methods_and_checks": ["Plane-wave PAW DFT, on periodic arrays of dislocations 1 to 4 nm apart. PBEsol relaxed the structures, or RPBE those of Fe, Co and Ni, and the other methods are single points. This kind of calculation narrowly missed its check against measurements. r²SCAN gave 9 of 13 bindings within a factor of 1.5 (median error 18%), while H in Al, N in Fe, O in Ta and Ag in Al were 36 to 70% too weak. Differences between like cases had 13 of 16 signs right, but a median error of 53%, where 50% was allowed. That covers only the hosts Al, Fe, Ni, Cu, Ag, Ta and W."], "members": [{"member": "1/2⟨110⟩ 60° dislocation", "PBEsol": 0.13, "r²SCAN": 0.12, "RPBE": 0.1}, {"member": "1/2⟨110⟩ edge dislocation", "PBEsol": 0.12, "r²SCAN": 0.11, "RPBE": 0.08}], "agreement": {"margin": 0.03, "all methods": {"on_each_member's_sign": {"agree": 2, "disagree": 0}, "on_each_pair's_order": {"agree": 0, "disagree": 0, "too_close_to_tell": 1}}, "r²SCAN against PBEsol": {"on_each_member's_sign": {"agree": 2, "disagree": 0}, "on_each_pair's_order": {"agree": 0, "disagree": 0, "too_close_to_tell": 1}, "mean_difference": -0.01, "mean_absolute_difference_as_percent_of_the_mean_size": 8.0, "mean_absolute_difference_in_changes_between_members_as_percent_of_their_mean_size": null}, "RPBE against PBEsol": {"on_each_member's_sign": {"agree": 2, "disagree": 0}, "on_each_pair's_order": {"agree": 0, "disagree": 0, "too_close_to_tell": 1}, "mean_difference": -0.035, "mean_absolute_difference_as_percent_of_the_mean_size": 28.0, "mean_absolute_difference_in_changes_between_members_as_percent_of_their_mean_size": null}}}]}